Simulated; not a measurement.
{"series": "Adsorption of SiMe3(NMe2) on AlN(10-10)", "what_changes": "how the surface is ended", "about": "These values are gathered from the members' own records, and the series may have further members that aren't given here. A pair of members is compared in the methods that have both. The methods disagree on it if two put it in opposite orders, each by more than any stated margin, and it's otherwise too close to tell if one is within that margin. Signs are counted likewise. A percentage is null where the mean size is within the margin. Agreement between methods doesn't show that they're right.", "quantities": [{"quantity": "adsorption energy, in eV", "methods_and_checks": ["Plane-wave PAW DFT, with one adsorbate in a periodic slab's cell. A learned potential proposed the poses, r²SCAN+rVV10 relaxed the best, and the other functionals took its lowest structure, which they relaxed again on metals and left as it was elsewhere, so another form may be lower in them. Each value is for the lowest structure found in which the adsorbate stays whole, counted from the clean slab and the free adsorbate, and is negative for binding. A member that reacted in every start, or in effect in its lowest structure, is missing. Reactions weren't searched for and no barrier was calculated, so a member with no remark on a lower product may be only metastable too. Members can also differ in their cell, as each one's coverage shows, and unlike surfaces in their slab's thickness and in how fully they're ended."], "members": [{"member": "bare AlN(10-10)", "note": "1.1 per nm²; N bonded to the surface's Al at 2.06 Å; the search also met a lower product of a reaction, at -3.76 eV in r²SCAN+rVV10; its class is unchecked against measurements", "r²SCAN+rVV10": -1.91, "rev-vdW-DF2": -1.73, "RPBE-D3": -1.8, "HSE06-D3": -2.13, "ωB97M-V": -2.06}, {"member": "AlN(10-10), with one F on each top Al and one H on each top N", "note": "1.1 per nm²; no bond to the surface; its class is unchecked against measurements", "r²SCAN+rVV10": -0.65, "rev-vdW-DF2": -0.52, "RPBE-D3": -0.61, "HSE06-D3": -0.7, "ωB97M-V": -0.69}, {"member": "AlN(10-10), with one NH₂ on each top Al and one H on each top N", "note": "1.1 per nm²; hydrogen-bonded; its class is unchecked against measurements", "r²SCAN+rVV10": -0.6, "rev-vdW-DF2": -0.51, "RPBE-D3": -0.59, "HSE06-D3": -0.64, "ωB97M-V": -0.63}, {"member": "AlN(10-10), with one OH on each top Al and one H on each top N", "note": "1.1 per nm²; hydrogen-bonded; counted from a metastable form of the clean slab; its class is unchecked against measurements", "r²SCAN+rVV10": -0.75, "rev-vdW-DF2": -0.66, "RPBE-D3": -0.72, "HSE06-D3": -0.78, "ωB97M-V": -0.76}], "agreement": {"margin": 0.05, "all methods": {"on_each_member's_sign": {"agree": 4, "disagree": 0}, "on_each_pair's_order": {"agree": 5, "disagree": 0, "too_close_to_tell": 1}}, "rev-vdW-DF2 against r²SCAN+rVV10": {"on_each_member's_sign": {"agree": 4, "disagree": 0}, "on_each_pair's_order": {"agree": 5, "disagree": 0, "too_close_to_tell": 1}, "mean_difference": 0.122, "mean_absolute_difference_as_percent_of_the_mean_size": 12.5, "mean_absolute_difference_in_changes_between_members_as_percent_of_their_mean_size": 7.7}, "RPBE-D3 against r²SCAN+rVV10": {"on_each_member's_sign": {"agree": 4, "disagree": 0}, "on_each_pair's_order": {"agree": 5, "disagree": 0, "too_close_to_tell": 1}, "mean_difference": 0.0475, "mean_absolute_difference_as_percent_of_the_mean_size": 4.9, "mean_absolute_difference_in_changes_between_members_as_percent_of_their_mean_size": 7.7}, "HSE06-D3 against r²SCAN+rVV10": {"on_each_member's_sign": {"agree": 4, "disagree": 0}, "on_each_pair's_order": {"agree": 5, "disagree": 0, "too_close_to_tell": 1}, "mean_difference": -0.085, "mean_absolute_difference_as_percent_of_the_mean_size": 8.7, "mean_absolute_difference_in_changes_between_members_as_percent_of_their_mean_size": 14.4}, "ωB97M-V against r²SCAN+rVV10": {"on_each_member's_sign": {"agree": 4, "disagree": 0}, "on_each_pair's_order": {"agree": 5, "disagree": 0, "too_close_to_tell": 1}, "mean_difference": -0.0575, "mean_absolute_difference_as_percent_of_the_mean_size": 5.9, "mean_absolute_difference_in_changes_between_members_as_percent_of_their_mean_size": 10.7}}}]}